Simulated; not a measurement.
{"solid": "WOI3", "about": "A crystal that was tested as a rival to conductors in their atomic layer deposition. It may be unstable, or no solid at these temperatures. It was relaxed from a database's structure, with no shaking. No other forms were searched, so this needn't be the lowest or the usual one.", "method": "Plane-wave PAW DFT, with no Hubbard U or spin–orbit coupling. rev-vdW-DF2 made the structures, and the other functionals are single points on those. Each energy had a search for lower electronic states, and is extrapolated to no smearing. optB88-vdW is close kin to rev-vdW-DF2, so their agreement shows little, and RPBE has no dispersion, which leaves layered and molecular crystals strained or unbound. Every functional's thermal terms come from rev-vdW-DF2's harmonic phonons (by phonopy), at a fixed volume, with no electronic, magnetic or configurational entropy. Melting, sublimation and other changes of phase are ignored.", "lab_check": "This sort of solid hasn't been checked against measurements here.", "formation_in_eV_an_atom": {"from": "solid W and O₂ as an ideal gas at 1 bar and I₂ as an ideal gas at 1 bar", "static_energy": {"rev-vdW-DF2": -0.943, "r²SCAN+rVV10": -1.009, "optB88-vdW": -1.033, "RPBE": -0.608}, "agreement_on_that": "The methods agree on the sign, and range over 0.42 eV an atom, or 47% of their mean.", "enthalpy_at_298_K": {"rev-vdW-DF2": -0.929, "r²SCAN+rVV10": -0.994, "optB88-vdW": -1.018, "RPBE": -0.594}, "free_energy_at_200_°C": {"rev-vdW-DF2": -0.611, "r²SCAN+rVV10": -0.677, "optB88-vdW": -0.701, "RPBE": -0.276}, "free_energy_at_300_°C": {"rev-vdW-DF2": -0.546, "r²SCAN+rVV10": -0.612, "optB88-vdW": -0.636, "RPBE": -0.212}, "free_energy_at_400_°C": {"rev-vdW-DF2": -0.483, "r²SCAN+rVV10": -0.548, "optB88-vdW": -0.572, "RPBE": -0.148}}, "in_rev-vdW-DF2": {"space_group": "Pnnm (58)", "begun_in": "P4_2/mnm", "volume_in_Å³_an_atom": 30.54, "shortest_distances_in_Å": {"I–O": 3.32, "I–W": 2.668, "O–W": 1.9}, "structure": {"cell": {"a_Å": 12.605, "b_Å": 12.759, "c_Å": 3.798, "alpha": 90.0, "beta": 90.0, "gamma": 90.0}, "fractional_positions": "W 0.3794 0.3825 0.0000; W 0.1206 0.8825 0.5000; W 0.8794 0.1175 0.5000; W 0.6206 0.6175 0.0000; I 0.3961 0.6050 0.0000; I 0.1039 0.1050 0.5000; I 0.8961 0.8950 0.5000; I 0.6039 0.3950 0.0000; I 0.8325 0.6052 0.0000; I 0.8880 0.3264 0.5000; I 0.3880 0.1736 0.0000; I 0.1675 0.3948 0.0000; I 0.3325 0.8948 0.5000; I 0.6675 0.1052 0.5000; I 0.6120 0.8264 0.0000; I 0.1120 0.6736 0.5000; O 0.3836 0.3870 0.5000; O 0.1164 0.8870 0.0000; O 0.8836 0.1130 0.0000; O 0.6164 0.6130 0.5000"}, "phonons": {"atoms_in_the_supercell": 60, "highest_in_cm⁻¹_with_no_LO–TO_splitting": 841, "zero_point_energy_in_eV_an_atom": 0.031, "entropy_at_298_K_in_J/K_a_mole_of_formula_units": 201.2}}, "Kohn–Sham_gap_in_eV_on_the_k-mesh,_which_can_miss_the_band_edges_or_a_crossing": {"rev-vdW-DF2": 0.14, "r²SCAN+rVV10": 0.51, "optB88-vdW": 0.16, "RPBE": 0.21}, "moments_in_μB": {"rev-vdW-DF2": {"largest_on_an_atom": 0.67, "net_a_formula_unit": 0.0}, "r²SCAN+rVV10": {"largest_on_an_atom": 0.77, "net_a_formula_unit": 0.0}, "optB88-vdW": {"largest_on_an_atom": 0.67, "net_a_formula_unit": 0.0}, "RPBE": {"largest_on_an_atom": 0.72, "net_a_formula_unit": 0.0}}, "doubts": ["Only collinear magnetic orders that fit this cell were searched. Without a U these functionals describe such a salt's open d shells poorly."], "run_times": ["rev-vdW-DF2 relaxation of a crystal, 2 runs (20 atoms): 21 to 27 s each on 16 vCPUs (AMD EPYC, Intel Xeon).", "rev-vdW-DF2 single point, with a search for lower electronic states, 2 runs (20 atoms): 67 to 143 s each on 16 vCPUs (AMD EPYC, Intel Xeon).", "r²SCAN+rVV10 single point, with a search for lower electronic states (20 atoms): 118 s on 16 vCPUs (Intel Xeon).", "optB88-vdW single point, with a search for lower electronic states (20 atoms): 46 s on 16 vCPUs (AMD EPYC).", "RPBE single point, with a search for lower electronic states (20 atoms): 42 s on 16 vCPUs (AMD EPYC).", "rev-vdW-DF2 forces for phonopy's finite displacements, in the DFT code (60 atoms): 398 s on 16 vCPUs (AMD EPYC)."]}